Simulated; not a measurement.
{"series": "Adsorption of CoCp2 on α-Al₂O₃(0001)", "what_changes": "how the surface is ended", "about": "These values are gathered from the members' own records, and the series may have further members that aren't given here. A pair of members is compared in the methods that have both. The methods disagree on it if two put it in opposite orders, each by more than any stated margin, and it's otherwise too close to tell if one is within that margin. Signs are counted likewise. A percentage is null where the mean size is within the margin. Agreement between methods doesn't show that they're right.", "quantities": [{"quantity": "adsorption energy, in eV", "methods_and_checks": ["Plane-wave PAW DFT, with one adsorbate in a periodic slab's cell. A learned potential proposed the poses, r²SCAN+rVV10 relaxed the best, and the other functionals took its lowest structure, which they relaxed again on metals and left as it was elsewhere, so another form may be lower in them. Each value is for the lowest structure found in which the adsorbate stays whole, counted from the clean slab and the free adsorbate, and is negative for binding. A member that reacted in every start, or in effect in its lowest structure, is missing. Reactions weren't searched for and no barrier was calculated, so a member with no remark on a lower product may be only metastable too. Members can also differ in their cell, as each one's coverage shows, and unlike surfaces in their slab's thickness and in how fully they're ended."], "members": [{"member": "bare α-Al₂O₃(0001)", "note": "0.7 per nm²; Co bonded to the surface's O at 2.00 Å, with 7 Co–C bonds much stretched; its class is unchecked against measurements; its own record has a doubt. ", "r²SCAN+rVV10": -1.82, "rev-vdW-DF2": -0.79, "RPBE-D3": -1.3, "HSE06-D3": -2.68, "ωB97M-V": -2.3}, {"member": "fluorinated α-Al₂O₃(0001), with 15.3 bridging F per nm²", "note": "0.7 per nm²; no bond to the surface; its class is unchecked against measurements", "r²SCAN+rVV10": -0.4, "rev-vdW-DF2": -0.34, "RPBE-D3": -0.42, "HSE06-D3": -0.5, "ωB97M-V": -0.45}, {"member": "hydroxylated α-Al₂O₃(0001), with 15.3 bridging OH per nm²", "note": "0.7 per nm²; no bond to the surface; its class is unchecked against measurements", "r²SCAN+rVV10": -0.75, "rev-vdW-DF2": -0.65, "RPBE-D3": -0.79, "HSE06-D3": -0.83, "ωB97M-V": -0.82}], "agreement": {"margin": 0.05, "all methods": {"on_each_member's_sign": {"agree": 3, "disagree": 0}, "on_each_pair's_order": {"agree": 3, "disagree": 0}}, "rev-vdW-DF2 against r²SCAN+rVV10": {"on_each_member's_sign": {"agree": 3, "disagree": 0}, "on_each_pair's_order": {"agree": 3, "disagree": 0}, "mean_difference": 0.397, "mean_absolute_difference_as_percent_of_the_mean_size": 40.1, "mean_absolute_difference_in_changes_between_members_as_percent_of_their_mean_size": 68.3}, "RPBE-D3 against r²SCAN+rVV10": {"on_each_member's_sign": {"agree": 3, "disagree": 0}, "on_each_pair's_order": {"agree": 3, "disagree": 0}, "mean_difference": 0.153, "mean_absolute_difference_as_percent_of_the_mean_size": 19.5, "mean_absolute_difference_in_changes_between_members_as_percent_of_their_mean_size": 39.4}, "HSE06-D3 against r²SCAN+rVV10": {"on_each_member's_sign": {"agree": 3, "disagree": 0}, "on_each_pair's_order": {"agree": 3, "disagree": 0}, "mean_difference": -0.347, "mean_absolute_difference_as_percent_of_the_mean_size": 35.0, "mean_absolute_difference_in_changes_between_members_as_percent_of_their_mean_size": 54.9}, "ωB97M-V against r²SCAN+rVV10": {"on_each_member's_sign": {"agree": 3, "disagree": 0}, "on_each_pair's_order": {"agree": 3, "disagree": 0}, "mean_difference": -0.2, "mean_absolute_difference_as_percent_of_the_mean_size": 20.2, "mean_absolute_difference_in_changes_between_members_as_percent_of_their_mean_size": 30.3}}}]}